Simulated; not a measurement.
{"property": "segregation of a dopant, solute or vacancy to a planar fault", "host": "Ti", "host_structure": "hcp", "fault": "top of the slip by 1/3[-1 2 -1 0] on (1 0 -1 0)", "guest": "Nb on a site of Ti", "series": ["Guests on sites of Ti at the top of the slip by 1/3[-1 2 -1 0] on (1 0 -1 0) in hcp Ti"], "definition": "A segregation energy is that of the cell with the guest at a site, less that with it at the reference, 11.1 Å from the fault's middle. A negative one means that the fault binds the guest. The crystal has slipped by 0.35 of the vector, where its energy is highest, so a negative one lowers the barrier to slip.", "method": "r²SCAN, with plane waves and PAW, in a fixed periodic cell of 144 sites, in which the faults lie 23 Å apart and the guest 11.0 Å from its images. The learned potential PET-MAD, which knows no charge, relaxed 15 starts, with the guest or its neighbours pushed off each site. r²SCAN relaxed every atom, from each ideal site, keeping each start's symmetry, with each atomic plane's centre held sideways. The plane waves faded out smoothly about a cutoff of 360 eV, with Gaussian smearing of 0.2 eV, and energies are taken to zero width. It was relaxed on 3×3×1 k-points, and its energy is on 6×6×2. The DFT code's search for lower electronic states ran on each final structure, on the coarser mesh, and included magnetic ones. PBEsol and RPBE repeated the main sites as single points on r²SCAN's structures, at 330 and 330 eV. The structures were scaled by 0.989 for PBEsol and 1.011 for RPBE, which brings the pure host to that functional's own volume. There is no spin–orbit coupling, and no vibration or temperature. Neighbours are listed out to 3.51 Å, or to 1.22 times the nearest one's distance if that is more.", "known_errors": "These segregation energies haven't been checked against measurements. Wider or longer cells, or denser k-meshes, moved the energies of ten substitutional solutes in nonmagnetic elemental metals by 0.005 eV (5%) on average, and at most by 0.02. Larger cells weren't tried in compounds. A search with three times the starts and no symmetry changed one of 13 cases drawn at random, none of them an interstitial, by over 0.01 eV. That was Ni in TiN, by 0.06, which can leave its site in several directions. A metal's expansion is an estimate, corrected by the finer mesh's stress and a guessed stiffness, and can differ by 0.05 Å from its relaxed structure's.", "doubts": ["Some of these results are doubtful; see the notes after them."], "segregation_energy_on_the_site_nearest_the_fault's_middle_eV": {"PBEsol": -0.223, "RPBE": -0.208}, "sites": [{"height_ang": -0.81, "segregation_energy_eV": {"PBEsol": -0.223, "RPBE": -0.208}, "r2SCAN": {"without_the_guest": {"neighbours_ang": "1 Ti at 2.703, 6 Ti at 2.935, 2 Ti at 2.994, 2 Ti at 3.014, 2 Ti at 3.416", "moment_muB": -0.44}, "neighbours_ang": "1 Ti at 2.708, 2 Ti at 2.911, 2 Ti at 2.933, 1 Ti at 2.941, 1 Ti at 2.967, 2 Ti at 2.973, 1 Ti at 2.983, 1 Ti at 3.008, 2 Ti at 3.502", "move_off_the_site_ang": 0.05, "moment_muB": -0.27}}, {"height_ang": -1.85, "segregation_energy_eV": {"PBEsol": -0.147, "RPBE": -0.13}, "r2SCAN": {"without_the_guest": {"neighbours_ang": "1 Ti at 2.703, 2 Ti at 2.801, 2 Ti at 2.898, 6 Ti at 2.935", "moment_muB": 0.41}, "neighbours_ang": "1 Ti at 2.659, 2 Ti at 2.810, 1 Ti at 2.884, 2 Ti at 2.904, 1 Ti at 2.922, 2 Ti at 2.967, 2 Ti at 2.985", "move_off_the_site_ang": 0.04, "moment_muB": 0.09}}, {"height_ang": -3.42, "r2SCAN": {"without_the_guest": {"neighbours_ang": "2 Ti at 2.801, 4 Ti at 2.898, 2 Ti at 2.936, 2 Ti at 2.957, 2 Ti at 2.994", "moment_muB": 0.0}, "neighbours_ang": "2 Ti at 2.789, 1 Ti at 2.878, 1 Ti at 2.920, 2 Ti at 2.947, 3 Ti at 2.959, 1 Ti at 2.973, 1 Ti at 3.045, 1 Ti at 3.051", "move_off_the_site_ang": 0.13, "moment_muB": 0.02}}, {"height_ang": -9.42, "r2SCAN": {"without_the_guest": {"neighbours_ang": "2 Ti at 2.866, 4 Ti at 2.879, 6 Ti at 2.936", "moment_muB": -0.01}, "neighbours_ang": "2 Ti at 2.876, 4 Ti at 2.907, 2 Ti at 2.925, 2 Ti at 2.939, 2 Ti at 2.954", "move_off_the_site_ang": 0.02, "moment_muB": -0.01}}, {"height_ang": 11.1, "role": "the reference", "stands_at_eV": 0.0, "r2SCAN": {"without_the_guest": {"neighbours_ang": "2 Ti at 2.866, 4 Ti at 2.876, 4 Ti at 2.936, 2 Ti at 2.943", "moment_muB": -0.0}, "neighbours_ang": "2 Ti at 2.879, 4 Ti at 2.903, 4 Ti at 2.937, 2 Ti at 2.951", "move_off_the_site_ang": 0.02, "moment_muB": 0.0}}], "clean_fault_r2SCAN": {"energy_mJ_per_m2": 294, "expansion_along_the_normal_ang": 0.18, "volume_for_each_site_ang3": 17.45}, "perfect_crystal_r2SCAN": {"space_group": "P6_3/mmc (194)", "unstrained_cell_to_which_the_indices_refer": {"a_ang": 2.936, "b_ang": 2.936, "c_ang": 4.639, "alpha": 90.0, "beta": 90.0, "gamma": 120.0}, "bulk_modulus_at_fixed_shape_and_sites_GPa": 117}, "structures_r2SCAN": {"about": "The atoms are those nearest the guest, in Å from it, with z along the fault's normal.", "cell_ang": [[5.872, -9.278, 0.0], [5.872, 9.278, 0.0], [0.44, 0.0, 23.067]], "at_a_height_of_-0.81_ang": ["Nb 0.000 0.000 0.000", "Ti 0.494 0.000 2.662", "Ti -1.442 2.312 -1.024", "Ti -1.442 -2.312 -1.024", "Ti 1.515 2.322 -0.955", "Ti 1.515 -2.322 -0.955", "Ti -2.940 0.000 0.034", "Ti 1.511 0.000 -2.554", "Ti -0.989 2.290 1.619", "Ti -0.989 -2.290 1.619", "Ti -1.447 0.000 -2.609", "Ti 3.007 0.000 0.103", "Ti 1.975 2.318 1.729", "Ti 1.975 -2.318 1.729", "Ti -2.454 0.000 2.694", "Ti 0.041 2.325 -3.499", "Ti 0.041 -2.325 -3.499", "Ti 3.440 0.000 2.750", "Ti 0.029 4.636 -0.005", "Ti 0.029 -4.636 -0.005", "Ti -3.930 -2.320 1.679", "Ti -3.930 2.320 1.679", "Ti 0.470 2.321 4.272", "Ti 0.470 -2.321 4.272", "Ti -4.365 -2.328 -0.998", "Ti -4.365 2.328 -0.998", "Ti -4.369 0.000 -2.570", "Ti -2.907 -2.320 -3.514", "Ti -2.907 2.320 -3.514", "Ti 4.435 0.000 -2.581"], "at_the_reference": ["Nb 0.000 0.000 0.000", "Ti 0.000 -2.348 -1.667", "Ti 0.000 2.348 -1.667", "Ti -1.467 -2.344 0.882", "Ti -1.467 2.344 0.882", "Ti 1.467 -2.344 0.882", "Ti 1.467 2.344 0.882", "Ti -1.461 0.000 -2.546", "Ti 1.461 0.000 -2.546", "Ti 2.939 0.000 0.025", "Ti -2.939 0.000 0.025", "Ti 1.471 0.000 2.558", "Ti -1.471 0.000 2.558", "Ti 2.933 -2.317 -1.664", "Ti 2.933 2.317 -1.664", "Ti -2.933 -2.316 -1.664", "Ti -2.933 2.316 -1.664", "Ti 0.000 -2.322 3.434", "Ti 0.000 2.322 3.434", "Ti 0.000 4.650 0.020", "Ti 0.000 -4.650 0.020", "Ti -1.468 -2.321 -4.209", "Ti -1.468 2.321 -4.209", "Ti 1.468 -2.321 -4.209", "Ti 1.468 2.321 -4.209", "Ti 4.402 -2.314 0.880", "Ti 4.402 2.314 0.880", "Ti 2.934 -2.318 3.433", "Ti 2.934 2.318 3.433", "Ti -2.934 -2.318 3.433"]}, "notes_on_the_results": {"doubts": ["r²SCAN gave the host's atoms moments of up to 0.62 μB, though it isn't a magnet, and magnetised the fault even without a guest. It tends to overstate metals' magnetism."]}, "run_times": ["r²SCAN relaxation of the perfect crystal, in the DFT code (2 atoms): 17 s on 8 vCPUs (AMD EPYC).", "r²SCAN single points of the perfect crystal, in the DFT code (18 atoms): 259 s on 8 vCPUs (AMD EPYC).", "r²SCAN relaxations and single points along a slip, in the DFT code, 2 runs (18 atoms): 1,032 to 3,156 s each on 16 vCPUs (AMD EPYC).", "a search of a guest's sites and forms on the learned potential PET-MAD (144 atoms): 39 s on 16 vCPUs (AMD EPYC).", "r²SCAN runs of the wide cell without a guest, in the DFT code, 2 runs (144 atoms): 293 to 595 s each on 16 vCPUs (AMD EPYC, Intel Xeon).", "r²SCAN relaxation and single point of a guest at one site, in the DFT code, 5 runs (144 atoms): 6,624 to 16,818 s each on 32 vCPUs (AMD EPYC, AMD EPYC 9755, Intel Xeon).", "PBEsol search for the perfect crystal's volume, in the DFT code (2 atoms): 5 s on 8 vCPUs (AMD EPYC).", "PBEsol single points on r²SCAN's structures, in the DFT code, 3 runs (144 atoms): 761 to 1,787 s each on 16 vCPUs (AMD EPYC, Intel Xeon).", "RPBE search for the perfect crystal's volume, in the DFT code (2 atoms): 7 s on 8 vCPUs (AMD EPYC).", "RPBE single points on r²SCAN's structures, in the DFT code, 3 runs (144 atoms): 1,236 to 1,578 s each on 16 vCPUs (Intel Xeon)."]}